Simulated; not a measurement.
{"material": "P6₃/mmc Cr₂AlC(0001) on I-42d CuGaTe₂(110)", "family": "metals on semiconductors and insulators", "design": {"substrate": "CuGaTe2", "film": "Cr2AlC", "fit": 1}, "method": "One abrupt interface between two stoichiometric slabs in vacuum, at 0 K, with the film strained to the substrate. Indices are on the axes of each space group's standard setting. Each crystal was relaxed beforehand in r²SCAN+rVV10 in VASP. The learned potential PET-MAD ranked its faces and endings, and with D3 chose the arrangement, and but for magnetic metals and some other magnets set the film's thinning and inner displacements and each slab's far face, which DFT holds as they are. r²SCAN+rVV10 in our DFT code (PAW, 480 eV, dipole correction) relaxed up to 6 Å on each side of the interface, and the same atoms of each slab alone, for up to three pairs of endings. The values are those of the pair with the highest work of separation less the cost of its two cuts, which is the potential's less what the bare slabs gain in DFT. Band edges are those of the unstrained bulk crystals in HSE06, plus any spin–orbit shift from r²SCAN in VASP, lined up by the atoms' potentials in each slab's middle, and followed to the interface along any field there.", "check_against_measurements": {"summary": "The barriers were compared with published measurements on 249 pairs, whatever face was measured and with a pair's two barriers related by its measured gap, and were 0.45 eV off for electrons and 0.53 for holes (root mean square), with the largest misses on wide gaps. Their differences between two substrates under one metal beat predicting none, though for electrons only narrowly without the gaps of over 5 eV, but those between two metals on one substrate didn't: they were 0.44 eV off against 0.38, though 70% of those measured at 0.2 eV or more had the right sign. The works were compared with those of 62 pairs, mostly from liquid drops on ceramics or glass and then raised by 28% (the median by which the solid metals' calculated surface energies exceed their liquids' measured surface tensions), and were 0.76 J/m² too high on average, most of all on nitrides, SiC and diamond, and their differences were worse than predicting none (1.04 against 0.54 J/m²). The dipole is unchecked. Where two metals' barriers were calculated to differ by 0.65 eV or more, the measured difference was typically a third of that, so a ranking of metals is the calculation's, and may not hold in real contacts. The 25 electron barriers that were calculated at 0.6 eV or less, with 1.5 eV or more for holes, were 0.5 eV too low on average. About a fifth of the library was added after this comparison: most of its magnets, ordered alloys and semimetals, every crystal of over 24 atoms, and those with Pr, Nd or a noble gas. Eleven electron barriers with those metals, seven of them Cr's, were then 0.77 eV off, or 0.43 without Cr on BN, which was 2.2 eV too low. Three more were stopped unfinished.", "properties": {"electron barrier": {"bar": "missed, with an error in a change of substrate of 0.63 eV, against a bar of 0.40 and 1.31 for predicting no change", "least_change_taken_as_resolved": "0.65 eV"}, "hole barrier": {"bar": "missed, with an error in a change of substrate of 0.80 eV, against a bar of 0.40 and 1.71 for predicting no change", "least_change_taken_as_resolved": "0.8 eV"}}, "failed": {"a barrier's change between two metals on one substrate": "an error of 0.44 eV, against a bar of 0.40 and 0.38 for predicting no change", "work of separation": "an error in a change of 1.04 J/m², against a bar of 0.45 and 0.54 for predicting no change"}}, "known_limit": "Against measurements of liquid metals on crystals with a gap, this method's works of separation did worse than predicting no change. They are those of ideal, clean faces, and can be many times the measured ones, above all on diamond, SiC and nitrides. Our DFT code often warns that a k-mesh, which is shifted off Γ, lacks the crystal's symmetry. For 107 bulk crystals with that warning, the HSE06 gaps were within 0.1 eV of VASP's. Its effect on the slabs is untested.", "warnings": ["Cr₂AlC is taken to have no magnetic order, and so has no spin here, whether or not r²SCAN would give it a moment.", "Nothing tests how far the two crystals would react in time, or whether this interface could be grown. Other faces, endings or oxygen contents can give very different values."], "caution": "Some of these results are doubtful; see the notes after them.", "substrate": {"formula": "CuGaTe2", "space_group": "I-42d", "lattice_lengths_A": [6.003, 6.003, 11.971], "face": "(110)", "cells_in_the_ending": 1, "outer_planes_before_relaxing": "CuGaTe₂, CuGaTe₂ at 2.2 Å", "on_the_relaxed_bare_face": "each element's outermost atom lies at a depth of 0.0 Å for Te, 0.9 Å for Ga and 0.9 Å for Cu", "hse06_gap_eV": 1.2, "r2scan_rvv10_gap_without_spin_orbit_coupling_eV": 0.78, "spin_orbit_coupling_included": true, "bare_ionisation_energy_eV": 4.98, "bare_electron_affinity_eV": 3.78}, "film": {"formula": "Cr2AlC", "space_group": "P6_3/mmc", "lattice_lengths_A": [2.824, 2.824, 12.603], "face": "(0001)", "cells_in_the_ending": 1, "outer_planes_before_relaxing": "Cr, C at 1.1 Å, Cr at 2.1 Å", "on_the_relaxed_bare_face": "each element's outermost atom lies at a depth of 0.0 Å for Cr, 1.0 Å for C and 4.2 Å for Al", "note": "The lattice lengths are the unstrained crystal's, and the bare levels the strained film's.", "bare_work_function_eV": 4.74}, "fit": "15 cells of Cr₂AlC(0001) on 2 of CuGaTe₂(110), with [4-510] along [1-11], in 101.6 Å² and 208 atoms; the film is strained by +0.0% and −1.9% in the plane and +0.4% along its normal", "values": {"electron_barrier_eV": 0.46, "hole_barrier_eV": 0.74, "work_of_separation_J_per_m2": 2.48, "shortest_distance_across_A": 2.38, "interface_dipole_eV": 0.51}, "standard_errors": {}, "definitions": {"electron_barrier_eV": "The substrate's conduction edge less the Fermi level.", "hole_barrier_eV": "The Fermi level less the substrate's valence edge.", "work_of_separation_J_per_m2": "The energy to part the interface into two relaxed slabs, with the film still strained.", "shortest_distance_across_A": "The shortest distance between an atom of the substrate and one of the film.", "interface_dipole_eV": "How far joining raises the film's levels against the substrate's, from where a common vacuum level puts them."}, "search": ["the learned potential PET-MAD, with D3's dispersion, relaxed 32 placings of 2 pairs of endings, and has a work of separation of 2.30 J/m² for this one", "CuGaTe₂ ends, before relaxing and in one cell of its face, in CuGaTe₂, CuGaTe₂ at 2.2 Å", "Cr₂AlC ends, before relaxing and in one cell of its face, in Cr, C at 1.1 Å, Cr at 2.1 Å"], "other_endings": ["in the same DFT with Cr₂AlC ending in Al, Cr at 2.1 Å, which ranks 1.13 J/m² behind: electron barrier 0.48 eV, hole barrier 0.72 eV, dipole +0.22 eV and work of separation 1.28 J/m², with a bare work function of 4.48 eV for Cr₂AlC and Al–Cu nearest across (its joined cell's furthest atom, of Ga, moved 1.24 Å; less sure, for a rearranged joined cell)"], "bonding": "shortest distance across 2.38 Å (Cr–Ga, the film's atom first); contacts within 1.17 times their covalent radii and 0.7 Å of both atoms' shortest: Cr–Ga 5.9 per nm² at 2.38–2.67 Å, Cr–Cu 5.9 per nm² at 2.50–2.75 Å, Cr–Te 11.8 per nm² at 2.50–2.80 Å", "structure": {"cell_A": [[7.338, 0.0, 0.0], [2.484, 13.85, 0.0], [0.0, 0.0, 48.0]], "symbols": "Te Cu Ga Te Te Cu Ga Te Te Cu Ga Te Te Cu Ga Te Te Cu Ga Te Te Cu Ga Te Te Cu Ga Te Te Cu Ga Te Te Cu Ga Te Te Cu Ga Te Te Cu Ga Te Te Cu Ga Te Te Cu Ga Te Te Cu Ga Te Te Cu Ga Te Te Cu Ga Te Te Cu Ga Te Te Cu Ga Te Te Cu Ga Te Te Cu Ga Te Te Cu Ga Te Te Cu Ga Te Al Cr C Cr Al Cr C Cr Al Cr C Cr Al Cr C Cr Al Cr C Cr Al Cr C Cr Al Cr C Cr Al Cr C Cr Al Cr C Cr Al Cr C Cr Al Cr C Cr Al Cr C Cr Al Cr C Cr Al Cr C Cr Al Cr C Cr Al Cr C Cr Al Cr C Cr Al Cr C Cr Al Cr C Cr Al Cr C Cr Al Cr C Cr Al Cr C Cr Al Cr C Cr Al Cr C Cr Al Cr C Cr Al Cr C Cr Al Cr C Cr Al Cr C Cr Al Cr C Cr Al Cr C Cr", "substrate_atoms": 88, "positions_from_the_learned_potential_A": [[7.25, 2.7, 7.06], [2.1, 3.82, 7.75], [6.86, 0.21, 7.72], [2.34, 6.11, 6.77], [3.66, 2.52, 9.22], [1.43, 6.84, 9.07], [6.1, 3.53, 9.26], [6.24, 6.15, 9.31], [2.49, 6.08, 11.3], [7.34, 0.01, 11.36], [2.46, 3.44, 11.37], [7.3, 2.58, 11.42], [6.1, 6.02, 13.44], [6.12, 3.46, 13.49], [3.67, -0.0, 13.49], [3.7, 2.64, 13.54], [7.37, 2.64, 15.57], [2.46, 3.46, 15.61], [0.0, 0.0, 15.61], [2.43, 6.02, 15.66], [3.65, 2.56, 17.69], [3.67, -0.0, 17.74], [6.12, 3.46, 17.74], [6.16, 6.1, 17.79], [2.49, 6.1, 19.81], [0.0, 0.0, 19.86], [2.46, 3.46, 19.86], [7.32, 2.56, 19.91], [6.1, 6.02, 21.93], [6.12, 3.46, 21.98], [3.67, -0.0, 21.98], [3.7, 2.64, 22.03], [7.46, 2.59, 23.98], [2.48, 3.51, 24.07], [9.8, 13.8, 24.13], [2.44, 6.04, 24.16], [3.66, 2.61, 26.16], [8.5, 6.94, 26.16], [6.13, 3.44, 26.04], [6.11, 6.07, 26.28], [2.11, 5.86, 28.36], [7.15, 0.07, 28.51], [4.23, 3.47, 28.59], [7.47, 2.76, 28.33], [4.82, 9.63, 7.06], [7.01, 10.75, 7.75], [4.43, 7.13, 7.72], [7.25, 13.03, 6.77], [8.57, 9.44, 9.22], [6.34, 13.76, 9.07], [3.67, 10.45, 9.26], [3.81, 13.07, 9.31], [7.4, 13.01, 11.3], [4.91, 6.94, 11.36], [7.37, 10.37, 11.37], [4.88, 9.5, 11.42], [3.68, 12.94, 13.44], [3.7, 10.39, 13.49], [8.58, 6.92, 13.49], [8.62, 9.56, 13.54], [4.95, 9.56, 15.57], [7.37, 10.39, 15.61], [4.91, 6.92, 15.61], [7.35, 12.94, 15.66], [8.56, 9.48, 17.69], [8.58, 6.92, 17.74], [3.7, 10.39, 17.74], [3.73, 13.02, 17.79], [7.4, 13.02, 19.81], [4.91, 6.92, 19.86], [7.37, 10.39, 19.86], [4.89, 9.48, 19.91], [3.68, 12.94, 21.93], [3.7, 10.39, 21.98], [8.58, 6.92, 21.98], [8.62, 9.56, 22.03], [4.95, 9.6, 24.07], [7.35, 10.43, 24.06], [4.9, 6.97, 24.08], [7.29, 12.97, 24.18], [8.54, 9.47, 26.12], [3.47, 0.06, 26.16], [3.68, 10.35, 26.28], [3.56, 13.03, 26.43], [6.96, 13.12, 28.41], [4.84, 6.28, 28.48], [8.23, 10.1, 28.62], [5.07, 9.22, 28.37], [7.47, 7.27, 41.23], [6.93, 8.81, 39.04], [5.9, 7.57, 37.98], [7.47, 7.26, 36.89], [6.94, 8.79, 34.79], [7.47, 7.27, 32.68], [5.89, 7.57, 31.58], [6.91, 8.85, 30.5], [7.97, 10.04, 41.23], [7.43, 11.58, 39.04], [6.4, 10.34, 37.98], [7.97, 10.03, 36.89], [7.44, 11.57, 34.79], [7.96, 10.03, 32.7], [6.39, 10.35, 31.59], [7.45, 11.6, 30.54], [2.74, 8.19, 41.23], [2.21, 9.73, 39.04], [8.51, 8.49, 37.98], [2.75, 8.18, 36.89], [2.21, 9.71, 34.79], [2.75, 8.17, 32.7], [8.49, 8.53, 31.61], [2.22, 9.75, 30.59], [8.46, 12.81, 41.23], [5.44, 0.5, 39.04], [6.89, 13.11, 37.98], [8.47, 12.8, 36.89], [5.45, 0.49, 34.79], [8.48, 12.81, 32.71], [6.9, 13.13, 31.65], [5.45, 0.46, 30.52], [3.24, 10.96, 41.23], [2.7, 12.5, 39.04], [9.01, 11.26, 37.98], [3.25, 10.95, 36.89], [2.71, 12.49, 34.79], [3.26, 10.96, 32.72], [9.01, 11.27, 31.64], [2.72, 12.47, 30.57], [5.35, 9.11, 41.23], [4.82, 10.65, 39.04], [3.78, 9.42, 37.98], [5.36, 9.11, 36.89], [4.83, 10.64, 34.79], [5.38, 9.09, 32.7], [3.8, 9.42, 31.65], [4.79, 10.62, 30.56], [6.48, 1.73, 41.23], [5.94, 3.27, 39.04], [4.9, 2.03, 37.98], [6.48, 1.72, 36.89], [5.94, 3.26, 34.77], [6.48, 1.73, 32.67], [4.91, 2.03, 31.57], [5.96, 3.26, 30.48], [3.74, 13.73, 41.23], [0.72, 1.42, 39.04], [7.02, 0.18, 37.98], [3.74, 13.72, 36.89], [0.72, 1.41, 34.78], [3.76, 13.73, 32.68], [7.03, 0.17, 31.6], [0.7, 1.41, 30.53], [5.85, 11.88, 41.23], [5.31, 13.42, 39.04], [4.28, 12.19, 37.98], [5.86, 11.88, 36.89], [5.33, 13.41, 34.79], [5.85, 11.88, 32.69], [4.29, 12.2, 31.59], [5.38, 13.42, 30.52], [6.97, 4.5, 41.23], [6.44, 6.04, 39.04], [5.4, 4.8, 37.98], [6.98, 4.49, 36.89], [6.44, 6.02, 34.77], [6.98, 4.48, 32.64], [5.4, 4.81, 31.54], [6.43, 6.06, 30.53], [1.75, 2.65, 41.23], [1.21, 4.19, 39.04], [7.52, 2.95, 37.98], [1.75, 2.64, 36.89], [1.21, 4.18, 34.77], [1.76, 2.65, 32.66], [7.52, 2.95, 31.6], [1.19, 4.21, 30.42], [3.86, 0.8, 41.23], [3.33, 2.34, 39.04], [2.29, 1.11, 37.98], [3.87, 0.8, 36.89], [3.33, 2.34, 34.78], [3.87, 0.81, 32.69], [2.29, 1.1, 31.57], [3.34, 2.34, 30.56], [2.25, 5.42, 41.23], [1.71, 6.96, 39.04], [8.01, 5.72, 37.98], [2.25, 5.41, 36.89], [1.71, 6.94, 34.78], [2.25, 5.4, 32.66], [8.01, 5.73, 31.58], [1.69, 6.99, 30.56], [4.36, 3.57, 41.23], [3.82, 5.11, 39.04], [2.79, 3.88, 37.98], [4.37, 3.57, 36.89], [3.83, 5.1, 34.77], [4.37, 3.59, 32.65], [2.78, 3.89, 31.54], [3.8, 5.14, 30.45], [4.86, 6.34, 41.23], [4.32, 7.88, 39.04], [3.29, 6.65, 37.98], [4.86, 6.34, 36.89], [4.33, 7.86, 34.78], [4.85, 6.33, 32.67], [3.27, 6.66, 31.59], [4.32, 7.91, 30.52]], "relaxed_positions_A": [[7.25, 2.7, 7.06], [2.1, 3.82, 7.75], [6.86, 0.21, 7.72], [2.34, 6.11, 6.77], [3.66, 2.52, 9.22], [1.43, 6.84, 9.07], [6.1, 3.53, 9.26], [6.24, 6.15, 9.31], [2.49, 6.08, 11.3], [7.34, 0.01, 11.36], [2.46, 3.44, 11.37], [7.3, 2.58, 11.42], [6.1, 6.02, 13.44], [6.12, 3.46, 13.49], [3.67, 0.0, 13.49], [3.7, 2.64, 13.54], [7.37, 2.64, 15.57], [2.46, 3.46, 15.61], [0.0, 0.0, 15.61], [2.43, 6.02, 15.66], [3.65, 2.56, 17.69], [3.67, 0.0, 17.74], [6.12, 3.46, 17.74], [6.16, 6.1, 17.79], [2.49, 6.1, 19.81], [0.0, 0.0, 19.86], [2.46, 3.46, 19.86], [7.32, 2.56, 19.91], [6.1, 6.02, 21.93], [6.12, 3.46, 21.98], [3.67, 0.0, 21.98], [3.7, 2.64, 22.03], [7.49, 2.58, 23.96], [2.51, 3.51, 24.09], [9.83, 13.78, 24.16], [2.45, 6.04, 24.15], [3.7, 2.6, 26.17], [8.54, 6.96, 26.15], [6.16, 3.43, 26.01], [6.14, 6.07, 26.29], [2.13, 5.89, 28.37], [7.08, 0.11, 28.5], [4.18, 3.51, 28.61], [7.45, 2.79, 28.35], [4.82, 9.63, 7.06], [7.01, 10.75, 7.75], [4.43, 7.13, 7.72], [7.25, 13.03, 6.77], [8.57, 9.44, 9.22], [6.34, 13.76, 9.07], [3.67, 10.45, 9.26], [3.81, 13.07, 9.31], [7.4, 13.01, 11.3], [4.91, 6.94, 11.36], [7.37, 10.37, 11.37], [4.88, 9.5, 11.42], [3.68, 12.94, 13.44], [3.7, 10.39, 13.49], [8.58, 6.92, 13.49], [8.62, 9.56, 13.54], [4.95, 9.56, 15.57], [7.37, 10.39, 15.61], [4.91, 6.92, 15.61], [7.35, 12.94, 15.66], [8.56, 9.48, 17.69], [8.58, 6.92, 17.74], [3.7, 10.39, 17.74], [3.73, 13.02, 17.79], [7.4, 13.02, 19.81], [4.91, 6.92, 19.86], [7.37, 10.39, 19.86], [4.89, 9.48, 19.91], [3.68, 12.94, 21.93], [3.7, 10.39, 21.98], [8.58, 6.92, 21.98], [8.62, 9.56, 22.03], [4.96, 9.61, 24.06], [7.37, 10.42, 24.08], [4.92, 6.97, 24.1], [7.3, 12.96, 24.17], [8.57, 9.49, 26.13], [3.5, 0.05, 26.15], [3.71, 10.33, 26.29], [3.58, 13.04, 26.46], [6.92, 13.11, 28.43], [4.82, 6.19, 28.46], [8.24, 10.17, 28.63], [5.09, 9.22, 28.4], [7.45, 7.27, 41.19], [6.92, 8.81, 39.01], [5.88, 7.58, 37.94], [7.46, 7.27, 36.85], [6.93, 8.79, 34.77], [7.45, 7.27, 32.66], [5.87, 7.58, 31.59], [6.88, 8.85, 30.52], [7.95, 10.04, 41.19], [7.41, 11.58, 39.01], [6.38, 10.35, 37.94], [7.95, 10.04, 36.85], [7.42, 11.57, 34.78], [7.94, 10.03, 32.7], [6.37, 10.36, 31.6], [7.42, 11.62, 30.56], [2.72, 8.2, 41.19], [2.19, 9.74, 39.01], [8.49, 8.5, 37.94], [2.73, 8.19, 36.85], [2.2, 9.73, 34.77], [2.73, 8.18, 32.69], [8.48, 8.52, 31.59], [2.17, 9.76, 30.61], [8.44, 12.81, 41.19], [5.42, 0.5, 39.01], [6.87, 13.12, 37.94], [8.45, 12.81, 36.85], [5.43, 0.51, 34.76], [8.46, 12.81, 32.7], [6.87, 13.13, 31.65], [5.45, 0.45, 30.55], [3.22, 10.97, 41.19], [2.69, 12.51, 39.01], [8.99, 11.27, 37.94], [3.23, 10.96, 36.85], [2.7, 12.51, 34.77], [3.24, 10.98, 32.71], [8.98, 11.27, 31.63], [2.67, 12.5, 30.57], [5.34, 9.12, 41.19], [4.8, 10.66, 39.01], [3.77, 9.42, 37.94], [5.34, 9.11, 36.85], [4.81, 10.65, 34.78], [5.35, 9.1, 32.71], [3.77, 9.43, 31.64], [4.79, 10.61, 30.58], [6.46, 1.73, 41.19], [5.92, 3.27, 39.01], [4.89, 2.04, 37.94], [6.46, 1.73, 36.85], [5.93, 3.27, 34.75], [6.47, 1.74, 32.66], [4.9, 2.04, 31.55], [5.94, 3.27, 30.48], [3.72, 13.74, 41.19], [0.7, 1.43, 39.01], [7.0, 0.19, 37.94], [3.72, 13.73, 36.85], [0.71, 1.42, 34.75], [3.74, 13.73, 32.65], [7.01, 0.18, 31.61], [0.67, 1.41, 30.53], [5.83, 11.89, 41.19], [5.3, 13.43, 39.01], [4.26, 12.19, 37.94], [5.84, 11.88, 36.85], [5.31, 13.42, 34.77], [5.83, 11.88, 32.69], [4.27, 12.19, 31.55], [5.35, 13.41, 30.54], [6.95, 4.5, 41.19], [6.42, 6.04, 39.01], [5.38, 4.81, 37.94], [6.96, 4.5, 36.85], [6.42, 6.02, 34.75], [6.96, 4.5, 32.63], [5.38, 4.81, 31.52], [6.41, 6.07, 30.54], [1.73, 2.66, 41.19], [1.2, 4.2, 39.01], [7.5, 2.96, 37.94], [1.74, 2.65, 36.85], [1.2, 4.18, 34.75], [1.74, 2.65, 32.65], [7.51, 2.97, 31.56], [1.2, 4.24, 30.42], [3.85, 0.81, 41.19], [3.31, 2.35, 39.01], [2.28, 1.11, 37.94], [3.85, 0.8, 36.85], [3.32, 2.35, 34.76], [3.85, 0.83, 32.68], [2.27, 1.1, 31.54], [3.32, 2.35, 30.57], [2.23, 5.43, 41.19], [1.69, 6.97, 39.01], [8.0, 5.73, 37.94], [2.23, 5.42, 36.85], [1.7, 6.95, 34.76], [2.23, 5.4, 32.66], [8.0, 5.73, 31.58], [1.68, 6.96, 30.59], [4.34, 3.58, 41.19], [3.81, 5.12, 39.01], [2.77, 3.88, 37.94], [4.35, 3.57, 36.85], [3.81, 5.1, 34.75], [4.35, 3.59, 32.64], [2.76, 3.89, 31.54], [3.76, 5.15, 30.47], [4.84, 6.35, 41.19], [4.3, 7.89, 39.01], [3.27, 6.65, 37.94], [4.85, 6.34, 36.85], [4.31, 7.87, 34.77], [4.84, 6.32, 32.66], [3.26, 6.67, 31.59], [4.33, 7.92, 30.54]], "largest_force_eV_per_A": 0.041}, "notes_on_the_results": {"warnings": ["The joined cell has rearranged, moving an atom of Ga in CuGaTe₂ by 1.7 Å, and another search could end elsewhere."]}, "run_times": ["structure search with the learned potential PET-MAD and D3 (208 atoms): 414 s on 16 vCPUs (AMD EPYC).", "r²SCAN+rVV10 potentials and edges of a bulk crystal in our DFT code (8 atoms): 8 s on 16 vCPUs (AMD EPYC).", "HSE06 band edges of a bulk crystal in our DFT code (8 atoms): 24 s on 16 vCPUs (Intel Xeon).", "r²SCAN+rVV10 relaxation of a slab in our DFT code, 5 runs (88 to 208 atoms): 44 to 1,258 s each on 16 vCPUs (AMD EPYC, Intel Xeon).", "r²SCAN+rVV10 single point of a slab in our DFT code, 5 runs (88 to 208 atoms): 98 to 770 s each on 16 vCPUs (AMD EPYC)."]}